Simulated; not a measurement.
{"formula": "K4Sr2SnP4", "space_group": "Cc", "property": "Bader charges", "method": {"name": "r²SCAN+rVV10, with Bader's analysis of the density", "program": "our DFT code", "known_error": "In our tests on over 100 crystals, our DFT code's and VASP's mean charges of an element differed by 0.01 e in the median, and by about 0.3 e at most, in perchlorates, where our DFT code's match a calculation with all the electrons."}, "notes": ["A Bader charge is not an oxidation state: in a salt it's usually smaller, and in an alloy it also counts how the atoms share the space.", "Our own script averages the atoms' charges, and gives any maximum of the density on a bond between two like atoms of a non-metal or metalloid to those atoms.", "The values leave out spin–orbit coupling.", "The remaining notes are on the crystal's structure and ground state.", "The gap in r²SCAN+rVV10 is typically 20 to 30% too narrow, by our tests."], "values": {"mean_charges_e": {"K": 0.74, "Sr": 1.43, "Sn": 0.8, "P": -1.65}, "mean_basin_volumes_Å3": {"K": 23.0, "Sr": 21.4, "Sn": 21.3, "P": 42.5}}, "structure": {"cell": {"a": 10.172, "b": 17.504, "c": 7.516, "beta": 93.62}, "sites": [["K", "4a", 0, 0.0716, 0], ["K", "4a", 0.0144, 0.2649, 0.8516], ["K", "4a", 0.0907, 0.4269, 0.5687], ["K", "4a", 0.297, 0.3541, 0.0408], ["Sr", "4a", 0.097, 0.233, 0.3435], ["Sr", "4a", 0.3037, 0.0254, 0.3562], ["Sn", "4a", 0.2995, 0.1654, 0.7382], ["P", "4a", 0.0043, 0.4055, 0.152], ["P", "4a", 0.1014, 0.0942, 0.5967], ["P", "4a", 0.2896, 0.1575, 0.0773], ["P", "4a", 0.3064, 0.3008, 0.6288]], "relaxed_in": "r²SCAN+rVV10", "starting_structure": "a guess, made by putting other elements into another crystal's structure, and relaxing or resizing it with learned potentials"}, "ground_state": {"method": "r²SCAN+rVV10", "program": "our DFT code", "energy_above_hull_meV_per_atom": 0, "magnetic_order": "none"}, "notes_on_the_results": {"notes": ["The basins leave out 2% of the cell, where the density is under 0.001 electrons per bohr³."]}, "run_times": {"this_property": ["Our DFT code, r²SCAN+rVV10 single point with Bader charges (22 atoms, 72 k-points): 60 s on 16 vCPUs (Intel Xeon)."]}}